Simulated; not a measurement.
{"formula": "La7Rh5In6Ge3", "space_group": "P-6", "property": "Bader charges", "method": {"name": "r²SCAN, with Bader's analysis of the density", "program": "our DFT code", "known_error": "In our tests on over 100 crystals, our DFT code's and VASP's mean charges of an element differed by 0.01 e in the median, and by about 0.3 e at most, in perchlorates, where our DFT code's match a calculation with all the electrons."}, "notes": ["Sites are numbered by element in the order of the structure's list, and are given only where an element's atoms differ by 0.05 e or more.", "A Bader charge is not an oxidation state: in a salt it's usually smaller, and in an alloy it also counts how the atoms share the space.", "Our own script averages the atoms' charges, and gives any maximum of the density on a bond between two like atoms of a non-metal or metalloid to those atoms.", "Electrons between the atoms, as in an electride, count as an atom's unless the density has a maximum there."], "structure": {"cell": {"a": 11.758, "c": 4.245}, "sites": [["La", "1a", 0, 0, 0], ["La", "3j", 0.0706, 0.376, 0], ["La", "3j", 0.3764, 0.2926, 0], ["Rh", "1c", "1/3", "2/3", 0], ["Rh", "1e", "2/3", "1/3", 0], ["Rh", "3k", 0.2511, 0.0858, 0.5], ["In", "3k", 0.1681, 0.6482, 0.5], ["In", "3k", 0.5187, 0.1696, 0.5], ["Ge", "3k", 0.0816, 0.8441, 0.5]], "relaxed_in": "r²SCAN", "starting_structure": "a guess, made by putting other elements into another crystal's structure, and relaxing or resizing it with learned potentials"}, "values": {"mean_charges_e": {"La": 1.44, "Rh": -1.18, "In": -0.22, "Ge": -0.95}, "charges_of_unlike_sites_e": {"La1": 1.56, "La2": 1.42, "La3": 1.42}, "mean_basin_volumes_Å3": {"La": 23.1, "Rh": 23.7, "In": 26.1, "Ge": 23.7}}, "ground_state": {"method": "r²SCAN", "program": "our DFT code", "energy_above_hull_meV_per_atom": 3, "magnetic_order": "none"}, "run_times": {"this_property": ["Our DFT code, r²SCAN single point with Bader charges (21 atoms, 300 k-points): 57 s on 16 vCPUs (Intel Xeon)."]}}